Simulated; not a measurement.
{"material": "amorphous Al₃₇Mg₃₀Ta₂₁Si₁₂ oxide", "family": "silicate, aluminate and oxynitride glasses", "design": {"Al": 37, "Mg": 30, "Sr": 0, "La": 0, "Y": 0, "Sc": 0, "Ta": 21, "Ti": 0, "nitrogen": 0}, "nominal_atomic_percent": {"Al": 14.12, "Mg": 11.45, "Ta": 8.02, "Si": 4.58, "O": 61.83}, "method": "One small cell of this glass, which a learned potential quenched from the melt. r²SCAN in the DFT code relaxed the atoms without spin, in a cell whose volume the potential had set, and HSE06 was run on the result. A gap lies between a cell's highest filled and lowest empty levels at Γ, so tail and defect states count. The formation energy is from the elements' crystals and O₂ and N₂ molecules, with no correction. The quench is many orders of magnitude faster than any real melt's, and the glass has no hydrogen or pores, so a deposited film may be denser or lighter. This composition may crystallise or unmix when it is really melted.", "check_against_measurements": "None of these values has been checked against measurements.", "atoms_in_the_cell": {"Al": 11, "Mg": 10, "O": 50, "Si": 3, "Ta": 7}, "shows_crystalline_order": false, "formation_energy_ev_per_atom": -2.998, "r2scan_gap_ev": 3.883, "hse06_gap_ev": 5.068, "relaxation": {"converged": true, "steps": 9, "energy_change_ev": -0.199, "largest_force_left_ev_per_angstrom": 0.014}, "structure_from_the_learned_potential": {"cubic_cell_side_angstrom": 10.036, "positions_angstrom": {"Al": [[7.633, 4.522, 2.486], [7.154, 9.103, 2.382], [8.574, 2.095, 2.75], [3.319, 2.57, 1.303], [1.795, 9.435, 8.57], [2.517, 7.582, 6.261], [3.65, 4.709, 9.38], [0.972, 4.335, 2.482], [7.951, 0.439, 5.156], [9.704, 8.173, 6.483], [9.717, 8.969, 1.061]], "Mg": [[1.354, 4.692, 7.761], [7.478, 6.869, 4.768], [0.559, 5.381, 5.264], [8.627, 3.641, 7.93], [7.36, 3.329, 5.197], [3.77, 9.533, 1.133], [0.744, 2.475, 5.122], [5.71, 1.635, 2.916], [6.829, 0.451, 0.01], [6.328, 4.009, 9.913]], "O": [[2.666, 1.089, 0.613], [4.269, 5.173, 3.401], [0.017, 2.791, 9.036], [4.445, 3.433, 0.358], [3.798, 2.321, 2.926], [9.937, 7.338, 0.251], [3.944, 5.949, 0.679], [2.041, 8.227, 4.683], [9.501, 9.608, 5.443], [1.201, 0.896, 3.865], [1.309, 8.785, 1.906], [6.605, 5.491, 1.382], [1.263, 8.439, 7.243], [1.665, 4.014, 4.07], [9.033, 8.773, 2.806], [10.029, 3.92, 6.502], [1.672, 3.27, 1.268], [6.28, 6.494, 6.435], [7.351, 1.513, 6.45], [6.141, 10.03, 8.228], [1.381, 5.987, 2.174], [6.328, 7.524, 8.956], [5.676, 0.053, 1.544], [4.798, 1.994, 7.379], [2.011, 5.955, 6.417], [6.37, 7.639, 3.055], [7.395, 5.021, 4.107], [6.93, 8.965, 5.761], [7.306, 0.511, 3.462], [2.02, 5.679, 9.378], [9.316, 3.899, 2.39], [9.467, 1.224, 1.497], [6.929, 4.03, 6.943], [7.898, 8.897, 0.638], [6.977, 2.242, 9.024], [5.535, 2.725, 4.597], [9.423, 6.949, 5.271], [0.411, 9.929, 9.605], [8.649, 7.854, 7.834], [8.843, 2.121, 4.494], [2.759, 2.465, 5.836], [2.365, 0.916, 7.946], [2.817, 3.488, 8.279], [8.156, 5.21, 9.187], [4.101, 8.195, 6.82], [3.721, 7.81, 2.082], [7.076, 2.854, 2.078], [4.452, 4.649, 6.005], [2.776, 8.499, 9.689], [5.145, 5.085, 8.492]], "Si": [[3.19, 2.171, 7.397], [5.686, 5.042, 6.966], [6.313, 1.558, 7.679]], "Ta": [[5.021, 6.411, 2.25], [2.136, 6.985, 0.774], [5.91, 8.291, 7.222], [3.858, 3.571, 4.517], [0.721, 9.199, 3.779], [8.16, 7.057, 9.429], [0.779, 1.725, 0.241]]}}, "structure_relaxed_by_dft": {"cubic_cell_side_angstrom": 10.036, "positions_angstrom": {"Al": [[7.61, 4.524, 2.477], [7.177, 9.111, 2.384], [8.544, 2.107, 2.758], [3.279, 2.574, 1.322], [1.782, 9.446, 8.587], [2.518, 7.606, 6.296], [3.675, 4.68, 9.387], [0.947, 4.348, 2.472], [7.954, 0.432, 5.155], [9.697, 8.171, 6.456], [9.729, 8.928, 1.066]], "Mg": [[1.394, 4.71, 7.759], [7.486, 6.851, 4.775], [0.595, 5.393, 5.267], [8.666, 3.665, 7.907], [7.361, 3.341, 5.183], [3.678, 9.537, 1.17], [0.741, 2.498, 5.117], [5.678, 1.617, 2.907], [6.749, 0.394, 10.018], [6.31, 3.956, 9.948]], "O": [[2.646, 1.103, 0.615], [4.328, 5.17, 3.398], [10.035, 2.8, 9.07], [4.435, 3.425, 0.397], [3.796, 2.352, 2.938], [9.897, 7.332, 0.23], [4.004, 5.958, 0.67], [2.019, 8.279, 4.736], [9.513, 9.611, 5.418], [1.191, 0.914, 3.82], [1.342, 8.785, 1.904], [6.613, 5.488, 1.342], [1.233, 8.429, 7.275], [1.636, 4.03, 4.059], [9.04, 8.779, 2.793], [0.036, 3.927, 6.513], [1.642, 3.267, 1.27], [6.282, 6.485, 6.452], [7.343, 1.51, 6.441], [6.121, 10.023, 8.187], [1.361, 5.997, 2.146], [6.296, 7.547, 8.989], [5.623, 0.05, 1.547], [4.809, 2.026, 7.38], [2.029, 5.976, 6.423], [6.385, 7.633, 3.042], [7.365, 5.026, 4.089], [6.925, 8.944, 5.741], [7.297, 0.521, 3.458], [2.079, 5.661, 9.4], [9.285, 3.91, 2.399], [9.442, 1.236, 1.514], [6.983, 4.034, 6.925], [7.895, 8.923, 0.633], [6.957, 2.219, 9.032], [5.531, 2.709, 4.601], [9.411, 6.92, 5.289], [0.397, 9.948, 9.62], [8.593, 7.88, 7.799], [8.838, 2.136, 4.494], [2.775, 2.473, 5.825], [2.39, 0.889, 7.905], [2.821, 3.474, 8.279], [8.182, 5.248, 9.129], [4.117, 8.197, 6.834], [3.73, 7.778, 2.093], [7.044, 2.859, 2.087], [4.506, 4.636, 5.994], [2.758, 8.494, 9.688], [5.184, 5.02, 8.501]], "Si": [[3.199, 2.171, 7.39], [5.728, 5.025, 6.983], [6.312, 1.555, 7.674]], "Ta": [[5.071, 6.407, 2.265], [2.23, 6.96, 0.799], [5.926, 8.27, 7.225], [3.879, 3.558, 4.54], [0.747, 9.218, 3.765], [8.158, 7.07, 9.396], [0.735, 1.729, 0.274]]}}, "run_times": ["a learned potential's quench at 7 K/ps in LAMMPS, 4 melts to a run, 4 runs (398 to 399 atoms): 2,911 to 4,541 s each on 4 vCPUs (AMD EPYC, Intel Xeon).", "a learned potential's quench of 6 small cells in LAMMPS (81 atoms): 286 s on 4 vCPUs (AMD EPYC).", "r²SCAN relaxation, 6 runs (79 to 82 atoms): 32 to 141 s each on 16 vCPUs (AMD EPYC, Intel Xeon).", "r²SCAN single point, 6 runs (79 to 82 atoms): 5 to 8 s each on 16 vCPUs (AMD EPYC, Intel Xeon).", "HSE06 single point, 6 runs (79 to 82 atoms): 13 to 29 s each on 16 vCPUs (AMD EPYC, Intel Xeon)."]}